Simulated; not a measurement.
{"formula": "Sc6SiTe5", "space_group": "C2/m", "property": "Bader charges", "method": {"name": "r²SCAN, with Bader's analysis of the density", "program": "our DFT code", "known_error": "In our tests on over 100 crystals, our DFT code's and VASP's mean charges of an element differed by 0.01 e in the median, and by about 0.3 e at most, in perchlorates, where our DFT code's match a calculation with all the electrons."}, "notes": ["A Bader charge is not an oxidation state: in a salt it's usually smaller, and in an alloy it also counts how the atoms share the space.", "Our own script averages the atoms' charges, and gives any maximum of the density on a bond between two like atoms of a non-metal or metalloid to those atoms.", "Electrons between the atoms, as in an electride, count as an atom's unless the density has a maximum there.", "The values leave out spin–orbit coupling."], "caution": "The crystal's structure or ground state is in some doubt; see the notes after the results.", "values": {"mean_charges_e": {"Sc": 1.54, "Si": -2.3, "Te": -1.39}, "mean_basin_volumes_Å3": {"Sc": 12.5, "Si": 32.3, "Te": 38.2}}, "structure": {"cell": {"a": 7.157, "b": 12.389, "c": 7.135, "beta": 109.5}, "sites": [["Sc", "4i", 0.2188, 0, 0.7675], ["Sc", "8j", 0.2237, 0.1489, 0.2268], ["Si", "2a", 0, 0, 0], ["Te", "2d", 0, 0.5, 0.5], ["Te", "4g", 0, 0.3349, 0], ["Te", "4h", 0, 0.1751, 0.5]], "relaxed_in": "r²SCAN", "starting_structure": "a guess, made by putting other elements into another crystal's structure, and relaxing or resizing it with learned potentials"}, "ground_state": {"method": "r²SCAN", "program": "our DFT code", "energy_above_hull_meV_per_atom": 4, "magnetic_order": "ferromagnetic", "kind_of_order_is_decided_in_this_method": false}, "notes_on_the_results": {"notes": ["The remaining notes are on the crystal's structure and ground state.", "The magnetic order is undecided, since the lowest states are too close to rank with confidence. DFT often gives a metal weak moments that the real one lacks, so this one's may not be real."]}, "run_times": {"this_property": ["Our DFT code, r²SCAN single point with Bader charges (12 atoms, 288 k-points, spin-polarised): 56 s on 16 vCPUs (AMD EPYC)."]}}